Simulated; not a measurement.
{"material": "F-43m InAs(110) on Fddd InOF(101)", "family": "junctions of semiconductors and insulators", "design": {"substrate": "InOF", "film": "InAs", "fit": 1}, "method": "One abrupt interface between two stoichiometric slabs in vacuum, at 0 K, with the film strained to the substrate. Indices are on the axes of each space group's standard setting. Each crystal was relaxed beforehand in r²SCAN+rVV10 in VASP. The learned potential PET-MAD ranked its faces and endings, and with D3 chose the arrangement, and but for magnetic metals and some other magnets set the film's thinning and inner displacements and each slab's far face, which DFT holds as they are. r²SCAN+rVV10 in our DFT code (PAW, 480 eV, dipole correction) relaxed up to 6 Å on each side of the interface, and the same atoms of each slab alone, for up to three pairs of endings. The values are those of the pair with the highest work of separation less the cost of its two cuts, which is the potential's less what the bare slabs gain in DFT. Band edges are those of the unstrained bulk crystals in HSE06, plus any spin–orbit shift from r²SCAN in VASP, lined up by the atoms' potentials in each slab's middle, and followed to the interface along any field there.", "check_against_measurements": {"summary": "The valence offsets were compared with published measurements on 103 pairs, whatever face was measured, and the conduction offsets on 40, many of them derived from measured gaps. They were 0.91 and 0.93 eV off (root mean square). Half of the valence offsets were within 0.38 eV, but 19 missed by over 1 eV, and the worst by 3.9 eV. Sorted afterwards, those with a face that is said to be made neutral by a partly filled plane, or with a warning of a field, did no better than predicting no change, and those with a gap of over 6 eV were about 1.2 eV off. The work and the dipole are unchecked. About a fifth of the library was added after this comparison: most of its magnets, ordered alloys and semimetals, every crystal of over 24 atoms, and those with Pr, Nd or a noble gas.", "properties": {"valence offset": {"bar": "missed, with a mean error in a change of 0.92 eV, against a bar of 0.35 and 1.76 for predicting no change", "least_change_taken_as_resolved": "0.95 eV"}, "conduction offset": {"bar": "missed, with a mean error in a change of 0.70 eV, against a bar of 0.35 and 1.42 for predicting no change", "least_change_taken_as_resolved": "0.95 eV"}}}, "known_limit": "Our DFT code often warns that a k-mesh, which is shifted off Γ, lacks the crystal's symmetry. For 107 bulk crystals with that warning, the HSE06 gaps were within 0.1 eV of VASP's. Its effect on the slabs is untested.", "warnings": ["Nothing tests how far the two crystals would react in time, or whether this interface could be grown. Other faces, endings or oxygen contents can give very different values."], "caution": "Some of these results are doubtful; see the notes after them.", "substrate": {"formula": "InOF", "space_group": "Fddd", "lattice_lengths_A": [7.045, 8.39, 10.218], "face": "(101)", "cells_in_the_ending": 1, "outer_planes_before_relaxing": "F, O₂ at 0.7 Å, In₄F₂ at 1.5 Å, O₂ at 2.2 Å (the cut goes through a plane of F₂, and leaves it partly filled, with F)", "on_the_relaxed_bare_face": "each element's outermost atom lies at a depth of 0.0 Å for F, 0.6 Å for O and 1.2 Å for In", "hse06_gap_eV": 3.14, "r2scan_rvv10_gap_without_spin_orbit_coupling_eV": 2.12, "spin_orbit_coupling_included": true, "bare_ionisation_energy_eV": 8.41, "bare_electron_affinity_eV": 5.27}, "film": {"formula": "InAs", "space_group": "F-43m", "lattice_lengths_A": [6.088, 6.088, 6.088], "face": "(110)", "cells_in_the_ending": 1, "outer_planes_before_relaxing": "InAs, InAs at 2.2 Å", "on_the_relaxed_bare_face": "each element's outermost atom lies at a depth of 0.0 Å for As and 0.7 Å for In", "note": "The lattice lengths are the unstrained crystal's, and the bare levels the strained film's.", "hse06_gap_eV": 0.29, "r2scan_rvv10_gap_without_spin_orbit_coupling_eV": 0.12, "spin_orbit_coupling_included": true, "bare_ionisation_energy_eV": 5.13, "bare_electron_affinity_eV": 4.84}, "fit": "2 cells of InAs(110) on 1 of InOF(101), with [001] along [10-1], in 52.1 Å² and 128 atoms; the film is strained by +1.9% and −2.5% in the plane and −0.2% along its normal", "values": {"valence_offset_eV": 3.12, "conduction_offset_eV": 0.27, "work_of_separation_J_per_m2": 0.87, "shortest_distance_across_A": 2.17, "interface_dipole_eV": -0.16, "alignment": "staggered (type II), with the lower conduction edge in InOF and the higher valence edge in InAs"}, "standard_errors": {"valence_offset_eV": 0.2, "conduction_offset_eV": 0.2, "interface_dipole_eV": 0.2}, "definitions": {"valence_offset_eV": "The film's valence edge less the substrate's.", "conduction_offset_eV": "The film's conduction edge less the substrate's.", "work_of_separation_J_per_m2": "The energy to part the interface into two relaxed slabs, with the film still strained.", "shortest_distance_across_A": "The shortest distance between an atom of the substrate and one of the film.", "interface_dipole_eV": "How far joining raises the film's levels against the substrate's, from where a common vacuum level puts them.", "standard_errors": "Rough allowances for tied endings, a field in a slab, charge in r²SCAN's bands or a semimetal's gap on the k-mesh. They aren't statistical, and leave out the method's own error."}, "search": ["the learned potential PET-MAD, with D3's dispersion, relaxed 32 placings, and has a work of separation of 0.91 J/m² for this one", "InOF ends, before relaxing and in one cell of its face, in F, O₂ at 0.7 Å, In₄F₂ at 1.5 Å, O₂ at 2.2 Å (the cut goes through a plane of F₂, and leaves it partly filled, with F)", "InAs ends, before relaxing and in one cell of its face, in InAs, InAs at 2.2 Å"], "other_endings": [], "bonding": "shortest distance across 2.17 Å (In–F, the film's atom first); contacts within 1.17 times their covalent radii and 0.7 Å of both atoms' shortest: In–F 3.8 per nm² at 2.17–2.28 Å, In–O 1.9 per nm² at 2.33 Å, As–In 3.8 per nm² at 2.68–2.69 Å", "structure": {"cell_A": [[6.206, 0.0, 0.0], [0.0, 8.39, 0.0], [0.0, 0.0, 57.6]], "symbols": "F O O In In In In F F O O F F O O In In In In F F O O F F O O In In In In F F O O F F O O In In In In F F O O F F O O In In In In F F O O F F O O In In In In F F O O F F O O In In In In F F O O F In As In As In As In As In As In As In As In As In As In As In As In As In As In As In As In As In As In As In As In As In As In As", "substrate_atoms": 84, "positions_from_the_learned_potential_A": [[1.41, 7.46, 7.21], [1.52, 2.11, 7.8], [4.69, 8.34, 7.82], [2.55, 3.74, 8.6], [5.91, 6.76, 8.47], [2.68, 0.33, 8.41], [5.84, 1.6, 8.64], [0.92, 5.07, 8.24], [4.14, 5.06, 8.16], [0.79, 0.04, 9.47], [3.88, 2.13, 9.27], [0.13, 3.18, 10.03], [3.12, 7.16, 9.89], [5.75, 6.26, 10.58], [2.62, 4.21, 10.66], [0.7, 7.97, 11.48], [3.8, 2.51, 11.43], [0.67, 4.62, 11.49], [3.79, 5.9, 11.44], [5.34, 1.06, 11.45], [2.33, 1.0, 11.52], [4.91, 4.21, 12.25], [1.83, 6.29, 12.26], [4.34, 7.34, 12.9], [1.24, 3.15, 12.9], [3.74, 2.1, 13.56], [0.64, 0.0, 13.56], [4.89, 3.78, 14.35], [1.79, 6.71, 14.35], [4.89, 0.42, 14.35], [1.79, 1.68, 14.35], [3.34, 5.24, 14.35], [0.24, 5.24, 14.35], [2.94, 0.0, 15.15], [6.04, 2.1, 15.15], [2.34, 3.15, 15.8], [5.45, 7.34, 15.8], [1.75, 6.29, 16.46], [4.85, 4.2, 16.46], [2.9, 7.97, 17.25], [6.0, 2.52, 17.25], [2.9, 4.61, 17.25], [6.0, 5.87, 17.25], [1.34, 1.05, 17.25], [4.45, 1.05, 17.25], [0.94, 4.2, 18.05], [4.05, 6.29, 18.05], [0.34, 7.34, 18.7], [3.45, 3.15, 18.7], [5.95, 2.1, 19.36], [2.85, 0.0, 19.36], [0.9, 3.78, 20.15], [4.0, 6.71, 20.15], [0.9, 0.42, 20.15], [4.0, 1.68, 20.15], [5.55, 5.24, 20.15], [2.45, 5.24, 20.15], [5.15, 0.0, 20.95], [2.05, 2.1, 20.95], [4.55, 3.15, 21.6], [1.45, 7.34, 21.6], [3.99, 6.32, 22.27], [0.85, 4.21, 22.26], [5.16, 7.96, 23.05], [1.97, 2.52, 23.02], [5.13, 4.64, 22.99], [2.02, 5.89, 23.01], [3.44, 0.93, 23.25], [0.41, 1.08, 23.01], [3.16, 4.21, 23.76], [0.1, 6.24, 23.97], [2.71, 6.99, 24.68], [5.52, 3.22, 24.59], [1.84, 2.2, 25.12], [5.1, 8.39, 25.14], [3.37, 3.67, 25.75], [6.15, 6.76, 26.06], [3.11, 0.45, 25.71], [6.17, 1.71, 26.08], [2.02, 4.78, 26.87], [4.69, 5.23, 26.18], [1.24, 8.37, 26.58], [4.15, 2.06, 26.69], [3.63, 7.81, 27.59], [1.49, 0.17, 49.64], [0.16, 2.27, 50.39], [5.04, 2.27, 48.09], [3.47, 0.17, 47.96], [1.91, 0.17, 45.81], [0.33, 2.27, 45.87], [5.04, 2.26, 43.7], [3.46, 0.17, 43.7], [1.93, 4.36, 41.55], [0.36, 2.26, 41.55], [5.04, 2.26, 39.4], [3.46, 4.36, 39.4], [1.93, 0.17, 37.25], [0.36, 2.26, 37.25], [5.04, 2.26, 35.1], [3.46, 0.17, 35.1], [1.9, 0.21, 32.98], [0.3, 2.27, 32.93], [5.07, 2.22, 30.67], [3.44, 0.19, 30.88], [1.91, 8.36, 28.74], [0.55, 2.21, 28.68], [1.49, 4.37, 49.64], [0.16, 6.47, 50.39], [5.04, 6.47, 48.09], [3.47, 4.37, 47.96], [1.91, 4.37, 45.81], [0.33, 6.46, 45.87], [5.04, 6.46, 43.7], [3.46, 4.36, 43.7], [1.93, 0.17, 41.55], [0.36, 6.46, 41.55], [5.04, 6.46, 39.4], [3.46, 0.17, 39.4], [1.93, 4.36, 37.25], [0.36, 6.46, 37.25], [5.04, 6.46, 35.1], [3.46, 4.36, 35.1], [1.93, 4.32, 32.96], [0.38, 6.45, 32.98], [4.96, 6.51, 30.91], [3.53, 4.34, 30.86], [1.7, 4.44, 29.03], [0.18, 6.45, 28.75]], "relaxed_positions_A": [[1.41, 7.46, 7.21], [1.52, 2.11, 7.8], [4.69, 8.34, 7.82], [2.55, 3.74, 8.6], [5.91, 6.76, 8.47], [2.68, 0.33, 8.41], [5.84, 1.6, 8.64], [0.92, 5.07, 8.24], [4.14, 5.06, 8.16], [0.79, 0.04, 9.47], [3.88, 2.13, 9.27], [0.13, 3.18, 10.03], [3.12, 7.16, 9.89], [5.75, 6.26, 10.58], [2.62, 4.21, 10.66], [0.7, 7.97, 11.48], [3.8, 2.51, 11.43], [0.67, 4.62, 11.49], [3.79, 5.9, 11.44], [5.34, 1.06, 11.45], [2.33, 1.0, 11.52], [4.91, 4.21, 12.25], [1.83, 6.29, 12.26], [4.34, 7.34, 12.9], [1.24, 3.15, 12.9], [3.74, 2.1, 13.56], [0.64, 0.0, 13.56], [4.89, 3.78, 14.35], [1.79, 6.71, 14.35], [4.89, 0.42, 14.35], [1.79, 1.68, 14.35], [3.34, 5.24, 14.35], [0.24, 5.24, 14.35], [2.94, 0.0, 15.15], [6.04, 2.1, 15.15], [2.34, 3.15, 15.8], [5.45, 7.34, 15.8], [1.75, 6.29, 16.46], [4.85, 4.2, 16.46], [2.9, 7.97, 17.25], [6.0, 2.52, 17.25], [2.9, 4.61, 17.25], [6.0, 5.87, 17.25], [1.34, 1.05, 17.25], [4.45, 1.05, 17.25], [0.94, 4.2, 18.05], [4.05, 6.29, 18.05], [0.34, 7.34, 18.7], [3.45, 3.15, 18.7], [5.95, 2.1, 19.36], [2.85, 0.0, 19.36], [0.9, 3.78, 20.15], [4.0, 6.71, 20.15], [0.9, 0.42, 20.15], [4.0, 1.68, 20.15], [5.55, 5.24, 20.15], [2.45, 5.24, 20.15], [5.15, 0.0, 20.95], [2.05, 2.1, 20.95], [4.55, 3.15, 21.6], [1.45, 7.34, 21.6], [3.99, 6.31, 22.25], [0.84, 4.21, 22.24], [5.14, 7.96, 23.08], [1.95, 2.51, 23.04], [5.12, 4.63, 23.03], [2.01, 5.88, 23.02], [3.44, 0.94, 23.16], [0.39, 1.08, 22.94], [3.15, 4.21, 23.75], [0.1, 6.24, 23.96], [2.73, 7.04, 24.62], [5.53, 3.18, 24.56], [1.83, 2.18, 25.1], [5.09, 8.4, 25.15], [3.32, 3.66, 25.76], [6.14, 6.75, 26.09], [3.1, 0.45, 25.76], [6.17, 1.71, 26.12], [1.95, 4.83, 26.78], [4.65, 5.25, 26.07], [1.23, 8.36, 26.56], [4.13, 2.07, 26.7], [3.61, 7.79, 27.61], [1.51, 0.18, 49.67], [0.18, 2.28, 50.42], [5.06, 2.28, 48.12], [3.48, 0.18, 47.99], [1.93, 0.18, 45.84], [0.34, 2.27, 45.9], [5.05, 2.27, 43.73], [3.48, 0.17, 43.73], [1.95, 4.37, 41.58], [0.37, 2.27, 41.58], [5.05, 2.27, 39.43], [3.48, 4.37, 39.43], [1.95, 0.17, 37.29], [0.37, 2.27, 37.29], [5.05, 2.27, 35.14], [3.48, 0.17, 35.14], [1.92, 0.22, 33.02], [0.31, 2.28, 32.94], [5.07, 2.23, 30.7], [3.45, 0.2, 30.89], [1.88, 8.34, 28.79], [0.55, 2.22, 28.69], [1.51, 4.37, 49.67], [0.18, 6.47, 50.42], [5.06, 6.47, 48.12], [3.48, 4.38, 47.99], [1.93, 4.37, 45.84], [0.34, 6.47, 45.9], [5.05, 6.47, 43.73], [3.48, 4.37, 43.73], [1.95, 0.17, 41.58], [0.37, 6.47, 41.58], [5.05, 6.47, 39.43], [3.48, 0.17, 39.43], [1.95, 4.37, 37.29], [0.37, 6.47, 37.29], [5.05, 6.47, 35.14], [3.48, 4.37, 35.14], [1.94, 4.32, 32.99], [0.41, 6.46, 33.01], [4.95, 6.51, 30.98], [3.52, 4.35, 30.86], [1.69, 4.48, 29.02], [0.12, 6.45, 28.76]], "largest_force_eV_per_A": 0.016}, "notes_on_the_results": {"warnings": ["InOF's bare levels, and so the dipole, are those of its partly filled plane, and may be far from a real surface's. So may the line-up, where the crystals hardly bond.", "r²SCAN all but closes InAs's gap, so its edges are less sure.", "In r²SCAN's narrower gaps the two crystals' bands overlap, so charge that passes between them may make the offsets too small.", "The crystals have begun to react or mix, and the values include that. These atoms have lost at least half of their shortest bonds to their own crystal, and are bonded to the other: 1 F of InOF (from In to In)."]}, "run_times": ["structure search with the learned potential PET-MAD and D3 (128 atoms): 396 s on 16 vCPUs (AMD EPYC).", "r²SCAN+rVV10 potentials and edges of a bulk crystal in our DFT code, 2 runs (2 to 12 atoms): 4 to 18 s each on 16 vCPUs (AMD EPYC).", "HSE06 band edges of a bulk crystal in our DFT code, 2 runs (2 to 12 atoms): 6 to 10 s each on 16 vCPUs (AMD EPYC).", "r²SCAN+rVV10 relaxation of a slab in our DFT code, 3 runs (44 to 128 atoms): 37 to 361 s each on 16 vCPUs (Intel Xeon).", "r²SCAN+rVV10 single point of a slab in our DFT code, 3 runs (44 to 128 atoms): 51 to 327 s each on 16 vCPUs (Intel Xeon)."]}